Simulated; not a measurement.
{"material": "P6₃/m Ti₃Se₄(10-10) on Fm-3m HfO₂(110)", "family": "metals on semiconductors and insulators", "design": {"substrate": "HfO2 Fm-3m", "film": "Ti3Se4", "fit": 1}, "method": "One abrupt interface between two stoichiometric slabs in vacuum, at 0 K, with the film strained to the substrate. Indices are on the axes of each space group's standard setting. Each crystal was relaxed beforehand in r²SCAN+rVV10 in VASP. The learned potential PET-MAD ranked its faces and endings, and with D3 chose the arrangement, and but for magnetic metals and some other magnets set the film's thinning and inner displacements and each slab's far face, which DFT holds as they are. r²SCAN+rVV10 in our DFT code (PAW, 480 eV, dipole correction) relaxed up to 6 Å on each side of the interface, and the same atoms of each slab alone, for up to three pairs of endings. The values are those of the pair with the highest work of separation less the cost of its two cuts, which is the potential's less what the bare slabs gain in DFT. Band edges are those of the unstrained bulk crystals in HSE06, plus any spin–orbit shift from r²SCAN in VASP, lined up by the atoms' potentials in each slab's middle, and followed to the interface along any field there.", "check_against_measurements": {"summary": "The barriers were compared with published measurements on 249 pairs, whatever face was measured and with a pair's two barriers related by its measured gap, and were 0.45 eV off for electrons and 0.53 for holes (root mean square), with the largest misses on wide gaps. Their differences between two substrates under one metal beat predicting none, though for electrons only narrowly without the gaps of over 5 eV, but those between two metals on one substrate didn't: they were 0.44 eV off against 0.38, though 70% of those measured at 0.2 eV or more had the right sign. The works were compared with those of 62 pairs, mostly from liquid drops on ceramics or glass and then raised by 28% (the median by which the solid metals' calculated surface energies exceed their liquids' measured surface tensions), and were 0.76 J/m² too high on average, most of all on nitrides, SiC and diamond, and their differences were worse than predicting none (1.04 against 0.54 J/m²). The dipole is unchecked. Where two metals' barriers were calculated to differ by 0.65 eV or more, the measured difference was typically a third of that, so a ranking of metals is the calculation's, and may not hold in real contacts. The 25 electron barriers that were calculated at 0.6 eV or less, with 1.5 eV or more for holes, were 0.5 eV too low on average. About a fifth of the library was added after this comparison: most of its magnets, ordered alloys and semimetals, every crystal of over 24 atoms, and those with Pr, Nd or a noble gas. Eleven electron barriers with those metals, seven of them Cr's, were then 0.77 eV off, or 0.43 without Cr on BN, which was 2.2 eV too low. Three more were stopped unfinished.", "properties": {"electron barrier": {"bar": "missed, with an error in a change of substrate of 0.63 eV, against a bar of 0.40 and 1.31 for predicting no change", "least_change_taken_as_resolved": "0.65 eV"}, "hole barrier": {"bar": "missed, with an error in a change of substrate of 0.80 eV, against a bar of 0.40 and 1.71 for predicting no change", "least_change_taken_as_resolved": "0.8 eV"}}, "failed": {"a barrier's change between two metals on one substrate": "an error of 0.44 eV, against a bar of 0.40 and 0.38 for predicting no change", "work of separation": "an error in a change of 1.04 J/m², against a bar of 0.45 and 0.54 for predicting no change"}}, "known_limit": "Against measurements of liquid metals on crystals with a gap, this method's works of separation did worse than predicting no change. They are those of ideal, clean faces, and can be many times the measured ones, above all on diamond, SiC and nitrides. Our DFT code often warns that a k-mesh, which is shifted off Γ, lacks the crystal's symmetry. For 107 bulk crystals with that warning, the HSE06 gaps were within 0.1 eV of VASP's. Its effect on the slabs is untested.", "warnings": ["Nothing tests how far the two crystals would react in time, or whether this interface could be grown. Other faces, endings or oxygen contents can give very different values."], "substrate": {"formula": "HfO2", "space_group": "Fm-3m", "lattice_lengths_A": [5.038, 5.038, 5.038], "face": "(110)", "cells_in_the_ending": 1, "outer_planes_before_relaxing": "HfO₂, HfO₂ at 1.8 Å", "on_the_relaxed_bare_face": "each element's outermost atom lies at a depth of 0.0 Å for O and 0.3 Å for Hf", "hse06_gap_eV": 5.43, "r2scan_rvv10_gap_without_spin_orbit_coupling_eV": 4.29, "spin_orbit_coupling_included": true, "bare_ionisation_energy_eV": 6.59, "bare_electron_affinity_eV": 1.16}, "film": {"formula": "Ti3Se4", "space_group": "P6_3/m", "lattice_lengths_A": [9.857, 9.857, 3.568], "face": "(10-10)", "cells_in_the_ending": 1, "outer_planes_before_relaxing": "Ti, Se at 0.7 Å, Se at 1.5 Å, Ti at 2.2 Å", "on_the_relaxed_bare_face": "each element's outermost atom lies at a depth of 0.0 Å for Ti and 0.2 Å for Se", "note": "The lattice lengths are the unstrained crystal's, and the bare levels the strained film's.", "bare_work_function_eV": 3.64}, "fit": "1 cell of Ti₃Se₄(10-10) on 2 of HfO₂(110), with [0001] along [1-10], in 35.9 Å² and 94 atoms; the film is strained by +2.2% and −0.2% in the plane and −0.8% along its normal", "values": {"electron_barrier_eV": 1.38, "hole_barrier_eV": 4.06, "work_of_separation_J_per_m2": 1.7, "shortest_distance_across_A": 1.99, "interface_dipole_eV": 1.1}, "standard_errors": {}, "definitions": {"electron_barrier_eV": "The substrate's conduction edge less the Fermi level.", "hole_barrier_eV": "The Fermi level less the substrate's valence edge.", "work_of_separation_J_per_m2": "The energy to part the interface into two relaxed slabs, with the film still strained.", "shortest_distance_across_A": "The shortest distance between an atom of the substrate and one of the film.", "interface_dipole_eV": "How far joining raises the film's levels against the substrate's, from where a common vacuum level puts them."}, "search": ["the learned potential PET-MAD, with D3's dispersion, relaxed 30 placings of 3 pairs of endings, and has a work of separation of 2.02 J/m² for this one", "HfO₂ ends, before relaxing and in one cell of its face, in HfO₂, HfO₂ at 1.8 Å", "Ti₃Se₄ ends, before relaxing and in one cell of its face, in Ti, Se at 0.7 Å, Se at 1.5 Å, Ti at 2.2 Å"], "other_endings": ["in the same DFT with Ti₃Se₄ ending in Se₂, TiSe at 0.4 Å, Ti₂ at 1.7 Å, TiSe₂ at 3.0 Å, which ranks 0.64 J/m² behind: electron barrier 1.39 eV, hole barrier 4.05 eV, dipole +2.16 eV and work of separation 1.06 J/m², with a bare work function of 4.71 eV for Ti₃Se₄ and Ti–O nearest across (its joined cell's furthest atom, of Ti, moved 1.11 Å)"], "bonding": "shortest distance across 1.99 Å (Ti–O, the film's atom first); contacts within 1.17 times their covalent radii and 0.7 Å of both atoms' shortest: Ti–O 5.6 per nm² at 1.99–2.04 Å, Se–Hf 5.6 per nm² at 2.80–3.15 Å", "structure": {"cell_A": [[3.562, 0.0, 0.0], [0.0, 10.076, 0.0], [0.0, 0.0, 48.0]], "symbols": "Hf O O Hf O O Hf O O Hf O O Hf O O Hf O O Hf O O Hf O O Hf O O Hf O O Hf O O Hf O O Hf O O Hf O O Hf O O Hf O O Hf O O Hf O O Hf O O Hf O O Hf O O Hf O O Se Se Se Ti Ti Ti Ti Se Se Se Ti Se Se Ti Se Se Se Ti Ti Ti Ti Se Se Se Ti Se Se Ti", "substrate_atoms": 66, "positions_from_the_learned_potential_A": [[0.0, 10.07, 6.79], [1.78, 1.21, 6.54], [1.78, 3.82, 6.53], [1.78, 2.52, 8.19], [0.0, 3.76, 8.36], [0.0, 1.26, 8.36], [3.56, 0.0, 10.21], [1.78, 1.26, 10.14], [1.78, 3.78, 10.14], [1.78, 2.52, 11.93], [0.0, 3.78, 11.93], [3.56, 1.26, 11.93], [0.0, 0.0, 13.71], [1.78, 1.26, 13.71], [1.78, 3.78, 13.71], [1.78, 2.52, 15.49], [0.0, 3.78, 15.49], [0.0, 1.26, 15.49], [0.0, 0.0, 17.27], [1.78, 1.26, 17.27], [1.78, 3.78, 17.27], [1.78, 2.52, 19.05], [0.0, 3.78, 19.05], [0.0, 1.26, 19.05], [3.55, 10.07, 20.76], [1.77, 1.42, 20.88], [1.8, 3.93, 20.94], [1.81, 2.48, 22.64], [0.04, 3.61, 22.81], [3.53, 1.09, 22.64], [3.51, 9.96, 24.26], [1.71, 1.36, 24.46], [1.88, 3.82, 24.67], [0.0, 5.03, 6.79], [1.78, 6.25, 6.54], [1.78, 8.86, 6.53], [1.78, 7.55, 8.19], [0.0, 8.8, 8.36], [0.0, 6.3, 8.36], [3.56, 5.04, 10.21], [1.78, 6.3, 10.14], [1.78, 8.82, 10.14], [1.78, 7.56, 11.93], [0.0, 8.82, 11.93], [3.56, 6.3, 11.93], [0.0, 5.04, 13.71], [1.78, 6.3, 13.71], [1.78, 8.82, 13.71], [1.78, 7.56, 15.49], [0.0, 8.82, 15.49], [0.0, 6.3, 15.49], [0.0, 5.04, 17.27], [1.78, 6.3, 17.27], [1.78, 8.82, 17.27], [1.78, 7.56, 19.05], [0.0, 8.82, 19.05], [0.0, 6.3, 19.05], [0.01, 5.1, 20.75], [1.79, 6.44, 20.86], [1.77, 8.97, 20.85], [1.76, 7.5, 22.74], [3.53, 8.62, 22.62], [0.02, 6.13, 22.63], [0.06, 5.04, 24.31], [1.83, 6.25, 24.45], [1.71, 8.92, 24.35], [2.48, 5.21, 41.47], [0.7, 2.08, 41.4], [0.7, 8.59, 41.08], [2.48, 0.32, 40.71], [0.7, 6.12, 39.94], [2.48, 3.26, 39.84], [0.7, 9.17, 38.57], [2.48, 0.96, 38.35], [2.48, 7.24, 38.42], [0.7, 4.19, 38.25], [0.7, 6.38, 36.72], [0.7, 8.85, 36.0], [2.48, 5.41, 35.19], [2.48, 7.87, 34.47], [2.49, 0.05, 33.05], [0.7, 7.1, 32.74], [0.7, 3.35, 32.63], [2.48, 5.16, 32.56], [0.7, 0.93, 31.49], [2.5, 8.28, 31.28], [0.66, 4.03, 30.17], [2.45, 5.85, 30.08], [2.47, 2.13, 30.0], [0.73, 9.17, 29.73], [0.72, 1.32, 28.32], [0.39, 3.74, 27.38], [2.61, 0.08, 26.96], [2.09, 2.45, 26.06]], "relaxed_positions_A": [[0.0, 10.07, 6.79], [1.78, 1.21, 6.54], [1.78, 3.82, 6.53], [1.78, 2.52, 8.19], [0.0, 3.76, 8.36], [0.0, 1.26, 8.36], [3.56, 0.0, 10.21], [1.78, 1.26, 10.14], [1.78, 3.78, 10.14], [1.78, 2.52, 11.93], [0.0, 3.78, 11.93], [3.56, 1.26, 11.93], [0.0, 0.0, 13.71], [1.78, 1.26, 13.71], [1.78, 3.78, 13.71], [1.78, 2.52, 15.49], [0.0, 3.78, 15.49], [0.0, 1.26, 15.49], [0.0, 0.0, 17.27], [1.78, 1.26, 17.27], [1.78, 3.78, 17.27], [1.78, 2.52, 19.05], [0.0, 3.78, 19.05], [0.0, 1.26, 19.05], [3.55, 10.07, 20.8], [1.77, 1.46, 20.85], [1.8, 3.96, 20.87], [1.81, 2.48, 22.67], [0.04, 3.63, 22.7], [3.54, 1.08, 22.63], [3.51, 9.96, 24.29], [1.74, 1.34, 24.41], [1.86, 3.78, 24.5], [0.0, 5.03, 6.79], [1.78, 6.25, 6.54], [1.78, 8.86, 6.53], [1.78, 7.55, 8.19], [0.0, 8.8, 8.36], [0.0, 6.3, 8.36], [3.56, 5.04, 10.21], [1.78, 6.3, 10.14], [1.78, 8.82, 10.14], [1.78, 7.56, 11.93], [0.0, 8.82, 11.93], [3.56, 6.3, 11.93], [0.0, 5.04, 13.71], [1.78, 6.3, 13.71], [1.78, 8.82, 13.71], [1.78, 7.56, 15.49], [0.0, 8.82, 15.49], [0.0, 6.3, 15.49], [0.0, 5.04, 17.27], [1.78, 6.3, 17.27], [1.78, 8.82, 17.27], [1.78, 7.56, 19.05], [0.0, 8.82, 19.05], [0.0, 6.3, 19.05], [0.02, 5.09, 20.8], [1.79, 6.48, 20.86], [1.77, 9.01, 20.79], [1.77, 7.47, 22.82], [3.53, 8.61, 22.6], [0.01, 6.12, 22.66], [0.07, 4.98, 24.34], [1.82, 6.23, 24.48], [1.72, 8.9, 24.34], [2.48, 5.33, 41.47], [0.7, 2.2, 41.4], [0.7, 8.71, 41.08], [2.48, 0.44, 40.72], [0.71, 6.24, 39.94], [2.48, 3.37, 39.84], [0.7, 9.29, 38.57], [2.49, 1.08, 38.35], [2.48, 7.36, 38.42], [0.7, 4.31, 38.26], [0.7, 6.5, 36.72], [0.7, 8.97, 36.0], [2.48, 5.52, 35.19], [2.48, 7.99, 34.47], [2.49, 0.16, 33.06], [0.7, 7.22, 32.75], [0.7, 3.46, 32.63], [2.49, 5.28, 32.57], [0.71, 1.06, 31.5], [2.49, 8.37, 31.28], [0.66, 4.11, 30.15], [2.45, 5.93, 30.08], [2.47, 2.22, 29.95], [0.73, 9.29, 29.74], [0.71, 1.43, 28.24], [0.36, 3.84, 27.27], [2.6, 0.1, 26.93], [2.08, 2.44, 26.03]], "largest_force_eV_per_A": 0.036}, "run_times": ["structure search with the learned potential PET-MAD and D3 (94 atoms): 262 s on 16 vCPUs (AMD EPYC).", "r²SCAN+rVV10 potentials and edges of a bulk crystal in our DFT code (3 atoms): 7 s on 16 vCPUs (Intel Xeon).", "HSE06 band edges of a bulk crystal in our DFT code (3 atoms): 8 s on 16 vCPUs (Intel Xeon).", "r²SCAN+rVV10 relaxation of a slab in our DFT code, 5 runs (28 to 94 atoms): 50 to 768 s each on 16 vCPUs (Intel Xeon).", "r²SCAN+rVV10 single point of a slab in our DFT code, 5 runs (28 to 94 atoms): 43 to 418 s each on 16 vCPUs (Intel Xeon)."]}